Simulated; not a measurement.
{"material": "P4/mmm BaNb₇O₉(001) on I4/mmm Na₄OI₂(001)", "family": "metals on semiconductors and insulators", "design": {"substrate": "Na4OI2", "film": "BaNb7O9", "fit": 1}, "method": "One abrupt interface between two stoichiometric slabs in vacuum, at 0 K, with the film strained to the substrate. Indices are on the axes of each space group's standard setting. Each crystal was relaxed beforehand in r²SCAN+rVV10 in VASP. The learned potential PET-MAD ranked its faces and endings, and with D3 chose the arrangement, and but for magnetic metals and some other magnets set the film's thinning and inner displacements and each slab's far face, which DFT holds as they are. r²SCAN+rVV10 in our DFT code (PAW, 480 eV, dipole correction) relaxed up to 6 Å on each side of the interface, and the same atoms of each slab alone, for up to three pairs of endings. The values are those of the pair with the highest work of separation less the cost of its two cuts, which is the potential's less what the bare slabs gain in DFT. Band edges are those of the unstrained bulk crystals in HSE06, plus any spin–orbit shift from r²SCAN in VASP, lined up by the atoms' potentials in each slab's middle, and followed to the interface along any field there.", "check_against_measurements": {"summary": "The barriers were compared with published measurements on 249 pairs, whatever face was measured and with a pair's two barriers related by its measured gap, and were 0.45 eV off for electrons and 0.53 for holes (root mean square), with the largest misses on wide gaps. Their differences between two substrates under one metal beat predicting none, though for electrons only narrowly without the gaps of over 5 eV, but those between two metals on one substrate didn't: they were 0.44 eV off against 0.38, though 70% of those measured at 0.2 eV or more had the right sign. The works were compared with those of 62 pairs, mostly from liquid drops on ceramics or glass and then raised by 28% (the median by which the solid metals' calculated surface energies exceed their liquids' measured surface tensions), and were 0.76 J/m² too high on average, most of all on nitrides, SiC and diamond, and their differences were worse than predicting none (1.04 against 0.54 J/m²). The dipole is unchecked. Where two metals' barriers were calculated to differ by 0.65 eV or more, the measured difference was typically a third of that, so a ranking of metals is the calculation's, and may not hold in real contacts. The 25 electron barriers that were calculated at 0.6 eV or less, with 1.5 eV or more for holes, were 0.5 eV too low on average. About a fifth of the library was added after this comparison: most of its magnets, ordered alloys and semimetals, every crystal of over 24 atoms, and those with Pr, Nd or a noble gas. Eleven electron barriers with those metals, seven of them Cr's, were then 0.77 eV off, or 0.43 without Cr on BN, which was 2.2 eV too low. Three more were stopped unfinished.", "properties": {"electron barrier": {"bar": "missed, with an error in a change of substrate of 0.63 eV, against a bar of 0.40 and 1.31 for predicting no change", "least_change_taken_as_resolved": "0.65 eV"}, "hole barrier": {"bar": "missed, with an error in a change of substrate of 0.80 eV, against a bar of 0.40 and 1.71 for predicting no change", "least_change_taken_as_resolved": "0.8 eV"}}, "failed": {"a barrier's change between two metals on one substrate": "an error of 0.44 eV, against a bar of 0.40 and 0.38 for predicting no change", "work of separation": "an error in a change of 1.04 J/m², against a bar of 0.45 and 0.54 for predicting no change"}}, "known_limit": "Against measurements of liquid metals on crystals with a gap, this method's works of separation did worse than predicting no change. They are those of ideal, clean faces, and can be many times the measured ones, above all on diamond, SiC and nitrides. Our DFT code often warns that a k-mesh, which is shifted off Γ, lacks the crystal's symmetry. For 107 bulk crystals with that warning, the HSE06 gaps were within 0.1 eV of VASP's. Its effect on the slabs is untested.", "warnings": ["Nothing tests how far the two crystals would react in time, or whether this interface could be grown. Other faces, endings or oxygen contents can give very different values."], "substrate": {"formula": "Na4OI2", "space_group": "I4/mmm", "lattice_lengths_A": [4.601, 4.601, 15.753], "face": "(001)", "cells_in_the_ending": 1, "outer_planes_before_relaxing": "NaI, Na₂O at 2.4 Å", "on_the_relaxed_bare_face": "each element's outermost atom lies at a depth of 0.0 Å for I, 0.2 Å for Na and 2.4 Å for O", "hse06_gap_eV": 3.72, "r2scan_rvv10_gap_without_spin_orbit_coupling_eV": 3.06, "spin_orbit_coupling_included": true, "bare_ionisation_energy_eV": 5.36, "bare_electron_affinity_eV": 1.63}, "film": {"formula": "BaNb7O9", "space_group": "P4/mmm", "lattice_lengths_A": [4.191, 4.191, 12.408], "face": "(001)", "cells_in_the_ending": 1, "outer_planes_before_relaxing": "NbO₂, Nb₂O at 2.1 Å", "on_the_relaxed_bare_face": "each element's outermost atom lies at a depth of 0.0 Å for O, 0.1 Å for Nb and 10.4 Å for Ba", "note": "The lattice lengths are the unstrained crystal's, and the bare levels the strained film's.", "bare_work_function_eV": 2.84}, "fit": "5 cells of BaNb₇O₉(001) on 4 of Na₄OI₂(001), with [2-10] along [010], in 84.7 Å² and 169 atoms; the film is strained by −1.8% and −1.8% in the plane and +1.2% along its normal", "values": {"electron_barrier_eV": 1.15, "hole_barrier_eV": 2.57, "work_of_separation_J_per_m2": 0.4, "shortest_distance_across_A": 2.93, "interface_dipole_eV": 0.06}, "standard_errors": {}, "definitions": {"electron_barrier_eV": "The substrate's conduction edge less the Fermi level.", "hole_barrier_eV": "The Fermi level less the substrate's valence edge.", "work_of_separation_J_per_m2": "The energy to part the interface into two relaxed slabs, with the film still strained.", "shortest_distance_across_A": "The shortest distance between an atom of the substrate and one of the film.", "interface_dipole_eV": "How far joining raises the film's levels against the substrate's, from where a common vacuum level puts them."}, "search": ["the learned potential PET-MAD, with D3's dispersion, relaxed 32 placings of 2 pairs of endings, and has a work of separation of 0.39 J/m² for this one", "Na₄OI₂ ends, before relaxing and in one cell of its face, in NaI, Na₂O at 2.4 Å", "BaNb₇O₉ ends, before relaxing and in one cell of its face, in NbO₂, Nb₂O at 2.1 Å"], "other_endings": ["in the same DFT with BaNb₇O₉ ending in BaO, NbO₂ at 2.0 Å, which ranks 0.15 J/m² behind: electron barrier −0.04 eV, hole barrier 3.76 eV, dipole −0.56 eV and work of separation 0.25 J/m², with a bare work function of 1.03 eV for BaNb₇O₉ and O–I nearest across (its joined cell's furthest atom, of Ba, moved 0.13 Å; less sure, for charge in r²SCAN's own bands and a negative barrier)"], "bonding": "shortest distance across 2.93 Å (O–Na, the film's atom first); contacts within 1.17 times their covalent radii and 0.7 Å of both atoms' shortest: Nb–I 4.7 per nm² at 3.29–3.30 Å, Nb–Na 1.2 per nm² at 3.30 Å", "structure": {"cell_A": [[9.203, 0.0, 0.0], [0.0, 9.203, 0.0], [0.0, 0.0, 48.0]], "symbols": "I Na Na Na O Na I I Na Na Na O Na I I Na Na Na O Na I I Na Na Na O Na I I Na Na Na O Na I I Na Na Na O Na I I Na Na Na O Na I I Na Na Na O Na I I Na Na Na O Na I I Na Na Na O Na I I Na Na Na O Na I I Na Na Na O Na I Ba O O O Nb Nb Nb O Nb O O O Nb Nb Nb O O Ba O O O Nb Nb Nb O Nb O O O Nb Nb Nb O O Ba O O O Nb Nb Nb O Nb O O O Nb Nb Nb O O Ba O O O Nb Nb Nb O Nb O O O Nb Nb Nb O O Ba O O O Nb Nb Nb O Nb O O O Nb Nb Nb O O", "substrate_atoms": 84, "positions_from_the_learned_potential_A": [[2.3, 2.3, 7.04], [0.0, 9.2, 7.23], [2.31, 0.0, 9.46], [9.2, 2.3, 9.46], [0.0, 0.0, 9.47], [0.0, 0.0, 11.71], [2.3, 2.3, 11.86], [0.0, 0.0, 14.93], [2.3, 2.3, 15.08], [0.0, 2.3, 17.33], [2.3, 0.0, 17.33], [2.3, 2.3, 17.33], [2.3, 2.3, 19.59], [0.0, 0.0, 19.74], [2.3, 2.3, 22.81], [0.0, 0.0, 22.95], [2.32, 0.0, 25.17], [9.2, 2.32, 25.17], [0.0, 0.0, 25.17], [4.6, 4.61, 27.49], [2.41, 2.23, 27.52], [2.3, 6.9, 7.04], [0.0, 4.6, 7.23], [2.31, 4.61, 9.46], [9.2, 6.9, 9.46], [0.0, 4.6, 9.47], [0.0, 4.6, 11.71], [2.3, 6.9, 11.86], [0.0, 4.6, 14.93], [2.3, 6.9, 15.08], [0.0, 6.9, 17.33], [2.3, 4.6, 17.33], [2.3, 6.9, 17.33], [2.3, 6.9, 19.59], [0.0, 4.6, 19.74], [2.3, 6.9, 22.81], [0.0, 4.6, 22.95], [2.31, 4.59, 25.19], [0.0, 6.89, 25.17], [0.0, 4.6, 25.22], [4.6, 9.2, 27.52], [2.23, 6.8, 27.52], [6.9, 2.3, 7.04], [4.6, 9.2, 7.23], [6.91, 0.0, 9.46], [4.6, 2.3, 9.46], [4.61, 0.0, 9.47], [4.6, 0.0, 11.71], [6.9, 2.3, 11.86], [4.6, 0.0, 14.93], [6.9, 2.3, 15.08], [4.6, 2.3, 17.33], [6.9, 0.0, 17.33], [6.9, 2.3, 17.33], [6.9, 2.3, 19.59], [4.6, 0.0, 19.74], [6.9, 2.3, 22.81], [4.6, 0.0, 22.95], [6.89, 9.2, 25.17], [4.62, 2.31, 25.19], [4.61, 0.0, 25.22], [0.0, 4.6, 27.52], [6.97, 2.41, 27.52], [6.9, 6.9, 7.04], [4.6, 4.6, 7.23], [6.91, 4.61, 9.46], [4.6, 6.9, 9.46], [4.61, 4.6, 9.47], [4.6, 4.6, 11.71], [6.9, 6.9, 11.86], [4.6, 4.6, 14.93], [6.9, 6.9, 15.08], [4.6, 6.9, 17.33], [6.9, 4.6, 17.33], [6.9, 6.9, 17.33], [6.9, 6.9, 19.59], [4.6, 4.6, 19.74], [6.9, 6.9, 22.81], [4.6, 4.6, 22.95], [6.9, 4.62, 25.19], [4.59, 6.9, 25.19], [4.61, 4.61, 25.21], [0.0, 9.2, 27.36], [6.8, 6.98, 27.52], [4.59, 4.61, 40.88], [3.65, 1.84, 40.96], [5.5, 2.77, 38.99], [2.74, 3.69, 38.99], [3.66, 1.85, 38.89], [5.5, 2.76, 36.87], [2.74, 3.68, 36.87], [4.58, 4.6, 36.78], [3.66, 1.84, 34.77], [5.5, 2.77, 34.73], [2.74, 3.68, 34.73], [4.58, 4.61, 32.74], [5.48, 2.76, 32.52], [2.73, 3.71, 32.52], [3.59, 1.86, 30.55], [5.46, 2.77, 30.48], [2.75, 3.73, 30.48], [6.43, 0.93, 40.88], [5.5, 7.37, 40.96], [7.34, 8.29, 38.99], [4.58, 0.0, 38.99], [5.5, 7.37, 38.89], [7.34, 8.29, 36.87], [4.58, 9.2, 36.87], [6.42, 0.92, 36.78], [5.49, 7.37, 34.77], [7.34, 8.29, 34.74], [4.58, 0.0, 34.71], [6.41, 0.92, 32.75], [7.3, 8.27, 32.56], [4.58, 9.2, 32.48], [5.56, 7.36, 30.55], [7.36, 8.3, 30.51], [4.58, 0.01, 30.39], [0.9, 2.77, 40.88], [9.18, 0.0, 40.96], [1.82, 0.93, 38.99], [8.26, 1.85, 38.99], [9.18, 0.01, 38.89], [1.82, 0.92, 36.87], [8.26, 1.84, 36.87], [0.9, 2.76, 36.78], [9.18, 0.0, 34.8], [1.81, 0.92, 34.74], [8.26, 1.84, 34.74], [0.89, 2.77, 32.75], [1.86, 0.95, 32.56], [8.24, 1.88, 32.57], [9.18, 0.01, 30.7], [1.79, 0.92, 30.51], [8.27, 1.82, 30.51], [2.74, 8.29, 40.88], [1.81, 5.53, 40.96], [3.66, 6.45, 38.99], [0.9, 7.37, 38.99], [1.82, 5.53, 38.89], [3.66, 6.45, 36.87], [0.9, 7.36, 36.87], [2.74, 8.28, 36.78], [1.81, 5.52, 34.77], [3.65, 6.44, 34.73], [0.89, 7.37, 34.74], [2.74, 8.29, 32.75], [3.68, 6.46, 32.52], [0.92, 7.32, 32.56], [1.83, 5.6, 30.55], [3.69, 6.44, 30.49], [0.88, 7.4, 30.51], [8.27, 6.45, 40.88], [7.34, 3.68, 40.96], [9.18, 4.61, 38.99], [6.42, 5.53, 38.99], [7.34, 3.69, 38.89], [9.18, 4.6, 36.87], [6.42, 5.52, 36.87], [8.26, 6.44, 36.78], [7.34, 3.69, 34.77], [9.18, 4.61, 34.71], [6.41, 5.53, 34.73], [8.26, 6.44, 32.74], [9.18, 4.61, 32.48], [6.43, 5.5, 32.52], [7.33, 3.63, 30.55], [9.18, 4.61, 30.39], [6.41, 5.49, 30.48]], "relaxed_positions_A": [[2.3, 2.3, 7.04], [0.0, 9.2, 7.23], [2.31, 0.0, 9.46], [9.2, 2.3, 9.46], [0.0, 0.0, 9.47], [0.0, 0.0, 11.71], [2.3, 2.3, 11.86], [0.0, 0.0, 14.93], [2.3, 2.3, 15.08], [0.0, 2.3, 17.33], [2.3, 0.0, 17.33], [2.3, 2.3, 17.33], [2.3, 2.3, 19.59], [0.0, 0.0, 19.74], [2.3, 2.3, 22.81], [0.0, 0.0, 22.95], [2.31, 0.01, 25.19], [9.2, 2.31, 25.19], [-0.0, 0.0, 25.18], [4.6, 4.6, 27.53], [2.39, 2.24, 27.58], [2.3, 6.9, 7.04], [0.0, 4.6, 7.23], [2.31, 4.61, 9.46], [9.2, 6.9, 9.46], [0.0, 4.6, 9.47], [0.0, 4.6, 11.71], [2.3, 6.9, 11.86], [0.0, 4.6, 14.93], [2.3, 6.9, 15.08], [0.0, 6.9, 17.33], [2.3, 4.6, 17.33], [2.3, 6.9, 17.33], [2.3, 6.9, 19.59], [0.0, 4.6, 19.74], [2.3, 6.9, 22.81], [0.0, 4.6, 22.95], [2.31, 4.59, 25.22], [0.0, 6.89, 25.19], [-0.0, 4.6, 25.23], [4.6, 9.2, 27.53], [2.24, 6.81, 27.58], [6.9, 2.3, 7.04], [4.6, 9.2, 7.23], [6.91, 0.0, 9.46], [4.6, 2.3, 9.46], [4.61, 0.0, 9.47], [4.6, 0.0, 11.71], [6.9, 2.3, 11.86], [4.6, 0.0, 14.93], [6.9, 2.3, 15.08], [4.6, 2.3, 17.33], [6.9, 0.0, 17.33], [6.9, 2.3, 17.33], [6.9, 2.3, 19.59], [4.6, 0.0, 19.74], [6.9, 2.3, 22.81], [4.6, 0.0, 22.95], [6.89, 9.2, 25.19], [4.61, 2.31, 25.22], [4.6, 0.0, 25.23], [-0.0, 4.6, 27.53], [6.96, 2.39, 27.58], [6.9, 6.9, 7.04], [4.6, 4.6, 7.23], [6.91, 4.61, 9.46], [4.6, 6.9, 9.46], [4.61, 4.6, 9.47], [4.6, 4.6, 11.71], [6.9, 6.9, 11.86], [4.6, 4.6, 14.93], [6.9, 6.9, 15.08], [4.6, 6.9, 17.33], [6.9, 4.6, 17.33], [6.9, 6.9, 17.33], [6.9, 6.9, 19.59], [4.6, 4.6, 19.74], [6.9, 6.9, 22.81], [4.6, 4.6, 22.95], [6.9, 4.61, 25.22], [4.59, 6.9, 25.22], [4.6, 4.6, 25.22], [0.0, 9.2, 27.36], [6.81, 6.97, 27.58], [4.59, 4.61, 40.91], [3.65, 1.85, 40.99], [5.5, 2.77, 39.01], [2.74, 3.69, 39.01], [3.66, 1.85, 38.91], [5.5, 2.77, 36.9], [2.74, 3.68, 36.9], [4.58, 4.61, 36.8], [3.67, 1.84, 34.76], [5.5, 2.76, 34.76], [2.74, 3.68, 34.76], [4.58, 4.61, 32.73], [5.5, 2.76, 32.57], [2.74, 3.69, 32.57], [3.62, 1.86, 30.6], [5.48, 2.78, 30.54], [2.75, 3.71, 30.55], [6.43, 0.93, 40.91], [5.5, 7.37, 40.99], [7.34, 8.29, 39.01], [4.58, 0.01, 39.01], [5.5, 7.37, 38.91], [7.34, 8.29, 36.9], [4.58, 9.21, 36.9], [6.42, 0.93, 36.8], [5.5, 7.37, 34.76], [7.34, 8.29, 34.76], [4.58, 0.0, 34.74], [6.42, 0.92, 32.72], [7.33, 8.28, 32.6], [4.58, 9.21, 32.53], [5.54, 7.36, 30.6], [7.36, 8.3, 30.56], [4.58, 0.0, 30.47], [0.9, 2.77, 40.91], [9.18, 0.01, 40.99], [1.82, 0.93, 39.01], [8.26, 1.85, 39.01], [9.18, 0.01, 38.91], [1.82, 0.93, 36.9], [8.26, 1.84, 36.9], [0.9, 2.77, 36.8], [9.18, 0.0, 34.76], [1.82, 0.93, 34.76], [8.26, 1.85, 34.76], [0.9, 2.77, 32.72], [1.83, 0.93, 32.6], [8.26, 1.85, 32.6], [9.18, 0.0, 30.66], [1.81, 0.91, 30.56], [8.28, 1.83, 30.56], [2.74, 8.29, 40.91], [1.81, 5.53, 40.99], [3.66, 6.45, 39.01], [0.9, 7.37, 39.01], [1.82, 5.53, 38.91], [3.66, 6.45, 36.9], [0.9, 7.37, 36.9], [2.74, 8.29, 36.8], [1.82, 5.52, 34.76], [3.66, 6.45, 34.76], [0.9, 7.37, 34.76], [2.75, 8.29, 32.72], [3.67, 6.45, 32.57], [0.91, 7.36, 32.6], [1.83, 5.57, 30.6], [3.69, 6.43, 30.55], [0.89, 7.38, 30.56], [8.27, 6.45, 40.91], [7.34, 3.69, 40.99], [9.18, 4.61, 39.01], [6.42, 5.53, 39.01], [7.34, 3.69, 38.91], [9.18, 4.61, 36.9], [6.42, 5.52, 36.9], [8.26, 6.45, 36.8], [7.34, 3.69, 34.76], [9.18, 4.61, 34.74], [6.42, 5.53, 34.76], [8.26, 6.44, 32.72], [9.18, 4.61, 32.53], [6.42, 5.52, 32.57], [7.33, 3.64, 30.6], [9.18, 4.61, 30.46], [6.41, 5.5, 30.54]], "largest_force_eV_per_A": 0.046}, "run_times": ["structure search with the learned potential PET-MAD and D3 (169 atoms): 311 s on 16 vCPUs (AMD EPYC).", "r²SCAN+rVV10 potentials and edges of a bulk crystal in our DFT code (7 atoms): 6 s on 16 vCPUs (Intel Xeon).", "HSE06 band edges of a bulk crystal in our DFT code (7 atoms): 10 s on 16 vCPUs (AMD EPYC).", "r²SCAN+rVV10 relaxation of a slab in our DFT code, 5 runs (84 to 169 atoms): 21 to 705 s each on 16 vCPUs (AMD EPYC, Intel Xeon).", "r²SCAN+rVV10 single point of a slab in our DFT code, 2 runs (169 atoms): 177 to 228 s each on 60 vCPUs (AMD EPYC).", "r²SCAN+rVV10 single point of a slab in our DFT code, 3 runs (84 to 85 atoms): 47 to 123 s each on 16 vCPUs (AMD EPYC, Intel Xeon)."]}